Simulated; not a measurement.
{"material": "P-3m1 Pr₂O₃(0001) on C2/m Sc₂Si₂O₇(010)", "family": "junctions of semiconductors and insulators", "design": {"substrate": "Sc2Si2O7", "film": "Pr2O3", "fit": 1}, "method": "One abrupt interface between two stoichiometric slabs in vacuum, at 0 K, with the film strained to the substrate. Indices are on the axes of each space group's standard setting. Each crystal was relaxed beforehand in r²SCAN+rVV10 in VASP. The learned potential PET-MAD ranked its faces and endings, and with D3 chose the arrangement, and but for magnetic metals and some other magnets set the film's thinning and inner displacements and each slab's far face, which DFT holds as they are. r²SCAN+rVV10 in our DFT code (PAW, 480 eV, dipole correction) relaxed up to 6 Å on each side of the interface, and the same atoms of each slab alone, for up to three pairs of endings. The values are those of the pair with the highest work of separation less the cost of its two cuts, which is the potential's less what the bare slabs gain in DFT. Band edges are those of the unstrained bulk crystals in HSE06, plus any spin–orbit shift from r²SCAN in VASP, lined up by the atoms' potentials in each slab's middle, and followed to the interface along any field there.", "check_against_measurements": {"summary": "The valence offsets were compared with published measurements on 103 pairs, whatever face was measured, and the conduction offsets on 40, many of them derived from measured gaps. They were 0.91 and 0.93 eV off (root mean square). Half of the valence offsets were within 0.38 eV, but 19 missed by over 1 eV, and the worst by 3.9 eV. Sorted afterwards, those with a face that is said to be made neutral by a partly filled plane, or with a warning of a field, did no better than predicting no change, and those with a gap of over 6 eV were about 1.2 eV off. The work and the dipole are unchecked. About a fifth of the library was added after this comparison: most of its magnets, ordered alloys and semimetals, every crystal of over 24 atoms, and those with Pr, Nd or a noble gas.", "properties": {"valence offset": {"bar": "missed, with a mean error in a change of 0.92 eV, against a bar of 0.35 and 1.76 for predicting no change", "least_change_taken_as_resolved": "0.95 eV"}, "conduction offset": {"bar": "missed, with a mean error in a change of 0.70 eV, against a bar of 0.35 and 1.42 for predicting no change", "least_change_taken_as_resolved": "0.95 eV"}}}, "warnings": ["The 4f electrons of Pr are held in the core, as for a trivalent atom, by pslibrary's PAW files with an added f projector that was set by agreement with VASP.", "In real Pr₂O₃, 4f levels can lie inside this gap, which may then be narrower by over 1 eV, with a higher valence edge, and neither code has them.", "Nothing tests how far the two crystals would react in time, or whether this interface could be grown. Other faces, endings or oxygen contents can give very different values."], "caution": "Some of these results are doubtful; see the notes after them.", "substrate": {"formula": "Sc2Si2O7", "space_group": "C2/m", "lattice_lengths_A": [6.513, 8.496, 4.681], "face": "(010)", "cells_in_the_ending": 1, "outer_planes_before_relaxing": "ScO₂, Si₂O₃ at 1.6 Å, ScO₂ at 3.1 Å", "on_the_relaxed_bare_face": "each element's outermost atom lies at a depth of 0.0 Å for O, 0.1 Å for Sc and 1.3 Å for Si", "hse06_gap_eV": 6.39, "r2scan_rvv10_gap_without_spin_orbit_coupling_eV": 4.94, "spin_orbit_coupling_included": false, "bare_ionisation_energy_eV": 7.29, "bare_electron_affinity_eV": 0.9}, "film": {"formula": "Pr2O3", "space_group": "P-3m1", "lattice_lengths_A": [3.882, 3.882, 6.031], "face": "(0001)", "cells_in_the_ending": 1, "outer_planes_before_relaxing": "O, Pr at 0.6 Å, O at 2.1 Å", "on_the_relaxed_bare_face": "each element's outermost atom lies at a depth of 0.0 Å for O and 0.7 Å for Pr", "note": "The lattice lengths are the unstrained crystal's, and the bare levels the strained film's.", "hse06_gap_eV": 5.2, "r2scan_rvv10_gap_without_spin_orbit_coupling_eV": 4.14, "spin_orbit_coupling_included": true, "bare_ionisation_energy_eV": 6.73, "bare_electron_affinity_eV": 1.53}, "fit": "7 cells of Pr₂O₃(0001) on 3 of Sc₂Si₂O₇(010), with [1-100] along [100], in 89.2 Å² and 270 atoms; the film is strained by +0.9% and −3.2% in the plane and +1.7% along its normal", "values": {"valence_offset_eV": 0.76, "conduction_offset_eV": -0.43, "work_of_separation_J_per_m2": 1.59, "shortest_distance_across_A": 2.05, "interface_dipole_eV": 0.2, "alignment": "straddling (type I), with the lower conduction edge in Pr₂O₃ and the higher valence edge in Pr₂O₃"}, "standard_errors": {}, "definitions": {"valence_offset_eV": "The film's valence edge less the substrate's.", "conduction_offset_eV": "The film's conduction edge less the substrate's.", "work_of_separation_J_per_m2": "The energy to part the interface into two relaxed slabs, with the film still strained.", "shortest_distance_across_A": "The shortest distance between an atom of the substrate and one of the film.", "interface_dipole_eV": "How far joining raises the film's levels against the substrate's, from where a common vacuum level puts them."}, "search": ["the learned potential PET-MAD, with D3's dispersion, relaxed 32 placings, and has a work of separation of 1.64 J/m² for this one", "Sc₂Si₂O₇ ends, before relaxing and in one cell of its face, in ScO₂, Si₂O₃ at 1.6 Å, ScO₂ at 3.1 Å", "Pr₂O₃ ends, before relaxing and in one cell of its face, in O, Pr at 0.6 Å, O at 2.1 Å", "the potential has no spin, and was given La in place of Pr"], "other_endings": [], "bonding": "shortest distance across 2.05 Å (O–Sc, the film's atom first); contacts within 1.17 times their covalent radii and 0.7 Å of both atoms' shortest: O–Sc 6.7 per nm² at 2.05–2.28 Å, Pr–O 9.0 per nm² at 2.35–2.94 Å", "structure": {"cell_A": [[-1.433, 6.353, 0.0], [-14.043, 0.0, 0.0], [0.0, 0.0, 51.84]], "symbols": "Sc O O Si Si O O O O O Sc Sc O O Si Si O O O O O Sc Sc O O Si Si O O O O O Sc Sc O O Si Si O O O O O Sc Sc O O Si Si O O O O O Sc Sc O O Si Si O O O O O Sc Sc O O Si Si O O O O O Sc Sc O O Si Si O O O O O Sc Sc O O Si Si O O O O O Sc Sc O O Si Si O O O O O Sc Sc O O Si Si O O O O O Sc Sc O O Si Si O O O O O Sc Sc O O Si Si O O O O O Sc Sc O O Si Si O O O O O Sc Sc O O Si Si O O O O O Sc O Pr O Pr O O Pr O Pr O O Pr O Pr O O Pr O Pr O O Pr O Pr O O Pr O Pr O O Pr O Pr O O Pr O Pr O O Pr O Pr O O Pr O Pr O O Pr O Pr O O Pr O Pr O O Pr O Pr O O Pr O Pr O O Pr O Pr O O Pr O Pr O O Pr O Pr O O Pr O Pr O O Pr O Pr O O Pr O Pr O O Pr O Pr O", "substrate_atoms": 165, "positions_from_the_learned_potential_A": [[-10.08, 3.18, 6.7], [-8.65, 1.76, 6.62], [-6.83, 4.6, 6.62], [-7.67, 4.95, 7.94], [-7.8, 1.4, 7.94], [-8.45, 6.35, 7.81], [-8.96, 3.93, 8.15], [-6.52, 2.42, 8.15], [-6.77, 4.91, 9.32], [-8.71, 1.44, 9.32], [-10.08, 3.18, 9.72], [-9.36, 0.0, 10.65], [-9.43, 4.68, 10.97], [-6.05, 1.67, 10.97], [-6.99, 1.75, 12.3], [-8.49, 4.6, 12.3], [-7.74, 3.18, 12.3], [-8.21, 0.67, 12.3], [-7.27, 5.68, 12.3], [-6.06, 1.67, 13.64], [-9.42, 4.68, 13.64], [-9.36, 0.0, 13.92], [-10.08, 3.18, 14.93], [-8.7, 1.5, 15.21], [-6.78, 4.85, 15.21], [-7.7, 4.93, 16.55], [-7.77, 1.42, 16.55], [-7.02, 0.0, 16.55], [-8.92, 3.85, 16.55], [-6.55, 2.5, 16.55], [-6.78, 4.85, 17.89], [-8.7, 1.5, 17.89], [-10.08, 3.18, 18.17], [-9.36, 0.0, 19.18], [-9.42, 4.68, 19.45], [-6.06, 1.67, 19.45], [-6.99, 1.75, 20.79], [-8.49, 4.6, 20.79], [-7.74, 3.18, 20.79], [-8.21, 0.67, 20.79], [-7.27, 5.68, 20.79], [-6.03, 1.68, 22.12], [-9.43, 4.67, 22.12], [-10.8, 6.35, 22.41], [-10.17, 3.17, 23.39], [-8.78, 1.44, 23.77], [-6.78, 4.88, 23.68], [-7.78, 4.92, 24.96], [-7.77, 1.43, 25.04], [-8.48, 6.35, 25.09], [-8.99, 3.85, 24.89], [-6.52, 2.46, 24.84], [-6.97, 4.69, 26.35], [-8.42, 1.77, 26.48], [-10.03, 3.12, 26.54], [-5.4, 3.18, 6.7], [-3.97, 1.76, 6.62], [-2.15, 4.6, 6.62], [-2.99, 4.95, 7.94], [-3.12, 1.4, 7.94], [-3.77, 6.35, 7.81], [-4.28, 3.93, 8.15], [-1.84, 2.42, 8.15], [-2.09, 4.91, 9.32], [-4.03, 1.44, 9.32], [-5.4, 3.18, 9.72], [-4.68, 0.0, 10.65], [-4.75, 4.68, 10.97], [-1.37, 1.67, 10.97], [-2.31, 1.75, 12.3], [-3.81, 4.6, 12.3], [-3.06, 3.18, 12.3], [-3.53, 0.67, 12.3], [-2.59, 5.68, 12.3], [-1.38, 1.67, 13.64], [-4.74, 4.68, 13.64], [-4.68, 0.0, 13.92], [-5.4, 3.18, 14.93], [-4.02, 1.5, 15.21], [-2.1, 4.85, 15.21], [-3.02, 4.93, 16.55], [-3.09, 1.42, 16.55], [-2.34, 0.0, 16.55], [-4.24, 3.85, 16.55], [-1.87, 2.5, 16.55], [-2.1, 4.85, 17.89], [-4.02, 1.5, 17.89], [-5.4, 3.18, 18.17], [-4.68, 0.0, 19.18], [-4.74, 4.68, 19.45], [-1.38, 1.67, 19.45], [-2.31, 1.75, 20.79], [-3.81, 4.6, 20.79], [-3.06, 3.18, 20.79], [-3.53, 0.67, 20.79], [-2.59, 5.68, 20.79], [-1.38, 1.68, 22.14], [-4.72, 4.7, 22.14], [-4.68, 0.01, 22.41], [-5.34, 3.18, 23.37], [-4.0, 1.42, 23.8], [-2.09, 4.92, 23.8], [-3.0, 4.92, 25.15], [-3.1, 1.46, 25.15], [-2.31, 0.02, 25.37], [-4.26, 3.89, 25.0], [-1.85, 2.5, 25.04], [-2.15, 4.79, 26.54], [-3.91, 1.65, 26.56], [-5.57, 3.18, 26.49], [-0.72, 3.18, 6.7], [-13.33, 1.76, 6.62], [-11.51, 4.6, 6.62], [-12.35, 4.95, 7.94], [-12.49, 1.4, 7.94], [-13.14, 6.35, 7.81], [-13.64, 3.93, 8.15], [-11.2, 2.42, 8.15], [-11.45, 4.91, 9.32], [-13.39, 1.44, 9.32], [-0.72, 3.18, 9.72], [-0.0, 0.0, 10.65], [-14.11, 4.68, 10.97], [-10.73, 1.67, 10.97], [-11.67, 1.75, 12.3], [-13.17, 4.6, 12.3], [-12.42, 3.18, 12.3], [-12.89, 0.67, 12.3], [-11.95, 5.68, 12.3], [-10.74, 1.67, 13.64], [-14.1, 4.68, 13.64], [-0.0, 0.0, 13.92], [-0.72, 3.18, 14.93], [-13.38, 1.5, 15.21], [-11.46, 4.85, 15.21], [-12.39, 4.93, 16.55], [-12.45, 1.42, 16.55], [-13.14, 6.35, 16.55], [-13.6, 3.85, 16.55], [-11.23, 2.5, 16.55], [-11.46, 4.85, 17.89], [-13.38, 1.5, 17.89], [-0.72, 3.18, 18.17], [-0.0, 0.0, 19.18], [-14.1, 4.68, 19.45], [-10.74, 1.67, 19.45], [-11.67, 1.75, 20.79], [-13.17, 4.6, 20.79], [-12.42, 3.18, 20.79], [-12.89, 0.67, 20.79], [-11.95, 5.68, 20.79], [-10.76, 1.65, 22.13], [-14.12, 4.66, 22.13], [-15.47, 6.35, 22.42], [-14.74, 3.17, 23.44], [-13.43, 1.42, 23.81], [-11.5, 4.88, 23.69], [-12.35, 4.94, 25.08], [-12.5, 1.38, 25.16], [-13.15, 6.33, 25.26], [-13.58, 3.88, 25.0], [-11.26, 2.44, 25.03], [-11.34, 4.79, 26.34], [-13.39, 1.57, 26.53], [-14.69, 3.25, 26.62], [-5.74, 0.05, 45.22], [-8.84, 4.93, 44.55], [-6.7, 4.24, 42.97], [-7.19, 6.3, 41.43], [-8.85, 4.83, 40.73], [-7.19, 6.28, 38.94], [-8.85, 4.82, 38.27], [-6.71, 4.18, 36.75], [-7.19, 6.27, 35.23], [-8.85, 4.81, 34.56], [-7.15, 6.26, 32.63], [-8.91, 4.78, 31.91], [-6.97, 4.08, 30.38], [-7.06, 5.81, 28.43], [-9.25, 4.37, 28.09], [-8.36, 2.77, 45.22], [-10.03, 1.3, 44.55], [-7.89, 0.61, 42.97], [-8.38, 2.67, 41.43], [-10.04, 1.2, 40.73], [-8.37, 2.65, 38.94], [-10.04, 1.19, 38.27], [-7.9, 0.55, 36.75], [-8.38, 2.64, 35.23], [-10.04, 1.18, 34.56], [-8.37, 2.63, 32.75], [-10.08, 1.18, 32.0], [-8.14, 0.47, 30.33], [-8.21, 2.41, 28.97], [-10.42, 1.59, 28.09], [-12.17, 1.86, 45.22], [-13.83, 0.39, 44.55], [-13.13, 6.06, 42.97], [-12.18, 1.76, 41.43], [-13.84, 0.3, 40.73], [-12.18, 1.74, 38.94], [-13.84, 0.28, 38.27], [-13.14, 6.0, 36.75], [-12.18, 1.73, 35.23], [-13.85, 0.27, 34.56], [-12.18, 1.69, 32.84], [-13.84, 0.4, 32.03], [-12.95, 5.98, 30.43], [-12.55, 1.78, 28.9], [-0.11, 0.18, 29.3], [-10.98, 5.49, 45.22], [-12.65, 4.03, 44.55], [-10.51, 3.33, 42.97], [-11.0, 5.39, 41.43], [-12.66, 3.93, 40.73], [-10.99, 5.38, 38.94], [-12.66, 3.91, 38.27], [-10.52, 3.28, 36.75], [-11.0, 5.36, 35.23], [-12.66, 3.9, 34.56], [-10.92, 5.45, 32.82], [-12.51, 3.92, 32.14], [-10.61, 3.27, 30.74], [-11.28, 5.55, 28.59], [-13.24, 3.96, 28.07], [-1.93, 0.95, 45.22], [-5.03, 5.84, 44.55], [-2.89, 5.15, 42.97], [-1.95, 0.85, 41.43], [-5.04, 5.74, 40.73], [-1.95, 0.84, 38.94], [-5.04, 5.73, 38.27], [-2.9, 5.09, 36.75], [-1.95, 0.82, 35.23], [-5.04, 5.71, 34.56], [-2.01, 0.71, 32.67], [-5.06, 5.56, 31.82], [-3.11, 4.4, 30.45], [-1.96, 0.1, 28.01], [-4.93, 4.61, 27.9], [-14.79, 4.58, 45.22], [-2.41, 3.12, 44.55], [-14.32, 2.43, 42.97], [-14.8, 4.48, 41.43], [-2.42, 3.02, 40.73], [-14.8, 4.47, 38.94], [-2.42, 3.0, 38.27], [-14.32, 2.37, 36.75], [-14.8, 4.46, 35.23], [-2.42, 2.99, 34.56], [-14.83, 4.55, 32.68], [-2.34, 2.95, 32.21], [-14.03, 2.55, 30.85], [-14.8, 4.43, 29.63], [-1.68, 2.54, 28.26], [-4.56, 3.68, 45.22], [-6.22, 2.21, 44.55], [-4.08, 1.52, 42.97], [-4.57, 3.57, 41.43], [-6.23, 2.11, 40.73], [-4.57, 3.56, 38.94], [-6.23, 2.1, 38.27], [-4.09, 1.46, 36.75], [-4.57, 3.55, 35.23], [-6.23, 2.08, 34.56], [-4.59, 3.41, 32.71], [-6.33, 2.04, 32.09], [-3.86, 0.57, 29.79], [-3.94, 2.8, 28.98], [-6.05, 1.92, 28.16]], "relaxed_positions_A": [[-10.08, 3.18, 6.7], [-8.65, 1.76, 6.62], [-6.83, 4.6, 6.62], [-7.67, 4.95, 7.94], [-7.8, 1.4, 7.94], [-8.45, 6.35, 7.81], [-8.96, 3.93, 8.15], [-6.52, 2.42, 8.15], [-6.77, 4.91, 9.32], [-8.71, 1.44, 9.32], [-10.08, 3.18, 9.72], [-9.36, 0.0, 10.65], [-9.43, 4.68, 10.97], [-6.05, 1.67, 10.97], [-6.99, 1.75, 12.3], [-8.49, 4.6, 12.3], [-7.74, 3.18, 12.3], [-8.21, 0.67, 12.3], [-7.27, 5.68, 12.3], [-6.06, 1.67, 13.64], [-9.42, 4.68, 13.64], [-9.36, 0.0, 13.92], [-10.08, 3.18, 14.93], [-8.7, 1.5, 15.21], [-6.78, 4.85, 15.21], [-7.7, 4.93, 16.55], [-7.77, 1.42, 16.55], [-7.02, 0.0, 16.55], [-8.92, 3.85, 16.55], [-6.55, 2.5, 16.55], [-6.78, 4.85, 17.89], [-8.7, 1.5, 17.89], [-10.08, 3.18, 18.17], [-9.36, 0.0, 19.18], [-9.42, 4.68, 19.45], [-6.06, 1.67, 19.45], [-6.99, 1.75, 20.79], [-8.49, 4.6, 20.79], [-7.74, 3.18, 20.79], [-8.21, 0.67, 20.79], [-7.27, 5.68, 20.79], [-6.02, 1.68, 22.11], [-9.43, 4.67, 22.12], [-10.8, 6.34, 22.41], [-10.17, 3.16, 23.37], [-8.79, 1.45, 23.76], [-6.78, 4.87, 23.66], [-7.79, 4.93, 24.94], [-7.77, 1.45, 25.03], [-8.49, 6.36, 25.06], [-8.99, 3.85, 24.87], [-6.52, 2.47, 24.82], [-6.98, 4.7, 26.32], [-8.39, 1.81, 26.48], [-10.03, 3.13, 26.53], [-5.4, 3.18, 6.7], [-3.97, 1.76, 6.62], [-2.15, 4.6, 6.62], [-2.99, 4.95, 7.94], [-3.12, 1.4, 7.94], [-3.77, 6.35, 7.81], [-4.28, 3.93, 8.15], [-1.84, 2.42, 8.15], [-2.09, 4.91, 9.32], [-4.03, 1.44, 9.32], [-5.4, 3.18, 9.72], [-4.68, 0.0, 10.65], [-4.75, 4.68, 10.97], [-1.37, 1.67, 10.97], [-2.31, 1.75, 12.3], [-3.81, 4.6, 12.3], [-3.06, 3.18, 12.3], [-3.53, 0.67, 12.3], [-2.59, 5.68, 12.3], [-1.38, 1.67, 13.64], [-4.74, 4.68, 13.64], [-4.68, 0.0, 13.92], [-5.4, 3.18, 14.93], [-4.02, 1.5, 15.21], [-2.1, 4.85, 15.21], [-3.02, 4.93, 16.55], [-3.09, 1.42, 16.55], [-2.34, 0.0, 16.55], [-4.24, 3.85, 16.55], [-1.87, 2.5, 16.55], [-2.1, 4.85, 17.89], [-4.02, 1.5, 17.89], [-5.4, 3.18, 18.17], [-4.68, 0.0, 19.18], [-4.74, 4.68, 19.45], [-1.38, 1.67, 19.45], [-2.31, 1.75, 20.79], [-3.81, 4.6, 20.79], [-3.06, 3.18, 20.79], [-3.53, 0.67, 20.79], [-2.59, 5.68, 20.79], [-1.38, 1.68, 22.14], [-4.72, 4.71, 22.14], [-4.68, 0.01, 22.42], [-5.33, 3.19, 23.37], [-3.99, 1.4, 23.83], [-2.08, 4.95, 23.84], [-2.99, 4.92, 25.2], [-3.09, 1.45, 25.18], [-2.3, 0.03, 25.48], [-4.25, 3.9, 25.02], [-1.84, 2.49, 25.04], [-2.15, 4.75, 26.6], [-3.92, 1.67, 26.58], [-5.61, 3.17, 26.5], [-0.72, 3.18, 6.7], [-13.33, 1.76, 6.62], [-11.51, 4.6, 6.62], [-12.35, 4.95, 7.94], [-12.49, 1.4, 7.94], [-13.14, 6.35, 7.81], [-13.64, 3.93, 8.15], [-11.2, 2.42, 8.15], [-11.45, 4.91, 9.32], [-13.39, 1.44, 9.32], [-0.72, 3.18, 9.72], [-0.0, 0.0, 10.65], [-14.11, 4.68, 10.97], [-10.73, 1.67, 10.97], [-11.67, 1.75, 12.3], [-13.17, 4.6, 12.3], [-12.42, 3.18, 12.3], [-12.89, 0.67, 12.3], [-11.95, 5.68, 12.3], [-10.74, 1.67, 13.64], [-14.1, 4.68, 13.64], [0.0, 0.0, 13.92], [-0.72, 3.18, 14.93], [-13.38, 1.5, 15.21], [-11.46, 4.85, 15.21], [-12.39, 4.93, 16.55], [-12.45, 1.42, 16.55], [-13.14, 6.35, 16.55], [-13.6, 3.85, 16.55], [-11.23, 2.5, 16.55], [-11.46, 4.85, 17.89], [-13.38, 1.5, 17.89], [-0.72, 3.18, 18.17], [0.0, 0.0, 19.18], [-14.1, 4.68, 19.45], [-10.74, 1.67, 19.45], [-11.67, 1.75, 20.79], [-13.17, 4.6, 20.79], [-12.42, 3.18, 20.79], [-12.89, 0.67, 20.79], [-11.95, 5.68, 20.79], [-10.75, 1.64, 22.13], [-14.13, 4.67, 22.13], [-15.48, 6.35, 22.43], [-14.75, 3.17, 23.44], [-13.43, 1.44, 23.8], [-11.5, 4.86, 23.67], [-12.34, 4.93, 25.06], [-12.49, 1.37, 25.14], [-13.15, 6.32, 25.17], [-13.57, 3.86, 25.0], [-11.26, 2.44, 25.02], [-11.33, 4.8, 26.32], [-13.35, 1.54, 26.53], [-14.66, 3.2, 26.61], [-5.78, 0.05, 45.08], [-8.88, 4.94, 44.41], [-6.74, 4.25, 42.83], [-7.23, 6.3, 41.29], [-8.89, 4.84, 40.59], [-7.22, 6.29, 38.8], [-8.89, 4.83, 38.13], [-6.75, 4.19, 36.61], [-7.23, 6.28, 35.09], [-8.89, 4.81, 34.42], [-7.2, 6.25, 32.52], [-8.95, 4.78, 31.83], [-7.03, 4.05, 30.32], [-7.08, 5.77, 28.41], [-9.24, 4.36, 28.06], [-8.4, 2.77, 45.08], [-10.06, 1.31, 44.41], [-7.92, 0.62, 42.83], [-8.41, 2.67, 41.29], [-10.07, 1.21, 40.59], [-8.41, 2.66, 38.8], [-10.07, 1.2, 38.13], [-7.93, 0.56, 36.61], [-8.41, 2.65, 35.09], [-10.08, 1.18, 34.42], [-8.43, 2.63, 32.63], [-10.12, 1.16, 31.92], [-8.17, 0.43, 30.28], [-8.23, 2.38, 28.92], [-10.39, 1.5, 28.08], [-12.21, 1.87, 45.08], [-13.87, 0.4, 44.41], [-13.17, 6.06, 42.83], [-12.22, 1.77, 41.29], [-13.88, 0.3, 40.59], [-12.22, 1.75, 38.8], [-13.88, 0.29, 38.13], [-13.17, 6.01, 36.61], [-12.22, 1.74, 35.09], [-13.88, 0.28, 34.42], [-12.2, 1.7, 32.73], [-13.88, 0.4, 31.93], [-12.99, 5.94, 30.41], [-12.54, 1.78, 28.89], [-0.1, 0.19, 29.35], [-11.02, 5.5, 45.08], [-12.68, 4.03, 44.41], [-10.55, 3.34, 42.83], [-11.03, 5.4, 41.29], [-12.69, 3.93, 40.59], [-11.03, 5.38, 38.8], [-12.69, 3.92, 38.13], [-10.55, 3.28, 36.61], [-11.03, 5.37, 35.09], [-12.7, 3.91, 34.42], [-10.96, 5.44, 32.73], [-12.56, 3.92, 32.05], [-10.72, 3.26, 30.57], [-11.29, 5.5, 28.6], [-13.2, 3.92, 28.04], [-1.97, 0.96, 45.08], [-5.07, 5.85, 44.41], [-2.93, 5.16, 42.83], [-1.99, 0.86, 41.29], [-5.08, 5.75, 40.59], [-1.98, 0.84, 38.8], [-5.08, 5.73, 38.13], [-2.94, 5.1, 36.61], [-1.99, 0.83, 35.09], [-5.08, 5.72, 34.42], [-2.04, 0.72, 32.56], [-5.08, 5.55, 31.76], [-3.11, 4.4, 30.33], [-1.98, 0.05, 28.07], [-4.98, 4.58, 27.9], [-14.83, 4.59, 45.08], [-2.45, 3.12, 44.41], [-14.35, 2.43, 42.83], [-14.84, 4.49, 41.29], [-2.46, 3.02, 40.59], [-14.84, 4.47, 38.8], [-2.46, 3.01, 38.13], [-14.36, 2.37, 36.61], [-14.84, 4.46, 35.09], [-2.46, 3.0, 34.42], [-14.86, 4.55, 32.58], [-2.36, 2.95, 32.11], [-14.1, 2.57, 30.79], [-14.81, 4.42, 29.54], [-1.67, 2.47, 28.22], [-4.59, 3.68, 45.08], [-6.26, 2.22, 44.41], [-4.12, 1.52, 42.83], [-4.61, 3.58, 41.29], [-6.27, 2.12, 40.59], [-4.6, 3.57, 38.8], [-6.27, 2.1, 38.13], [-4.13, 1.47, 36.61], [-4.61, 3.55, 35.09], [-6.27, 2.09, 34.42], [-4.62, 3.4, 32.58], [-6.37, 2.04, 32.0], [-3.86, 0.56, 29.76], [-3.91, 2.76, 28.9], [-6.07, 1.87, 28.16]], "largest_force_eV_per_A": 0.072}, "notes_on_the_results": {"warnings": ["The joined cell has rearranged, moving an atom of O in Pr₂O₃ by 1.2 Å, and another search could end elsewhere."]}, "run_times": ["structure search with the learned potential PET-MAD and D3 (270 atoms): 947 s on 16 vCPUs (AMD EPYC).", "r²SCAN+rVV10 potentials and edges of a bulk crystal in our DFT code, 2 runs (5 to 11 atoms): 5 to 10 s each on 16 vCPUs (AMD EPYC, Intel Xeon).", "HSE06 band edges of a bulk crystal in our DFT code (11 atoms): 7 s on 16 vCPUs (AMD EPYC).", "HSE06 band edges of a bulk crystal in our DFT code (5 atoms): 28 s on 16 vCPUs (Intel Xeon).", "r²SCAN+rVV10 relaxation of a slab in our DFT code, 3 runs (105 to 270 atoms): 141 to 2,386 s each on 16 vCPUs (AMD EPYC, Intel Xeon).", "r²SCAN+rVV10 single point of a slab in our DFT code, 3 runs (105 to 270 atoms): 73 to 534 s each on 16 vCPUs (AMD EPYC, Intel Xeon)."]}